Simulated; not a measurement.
{"property": "nucleation of a metal on a surface: a small cluster, flat against heaped", "metal": "Ni", "atoms": 3, "substrate": "bare α-Al₂O₃(0001)", "series": ["Ni clusters on bare α-Al₂O₃(0001), by the number of atoms", "Clusters of 3 atoms on bare α-Al₂O₃(0001), by the metal", "Clusters of 3 Ni atoms, by the substrate"], "slab": "The slab was cut from the bulk crystal, with 4 Al–O₃–Al layers, of which the lowest is held. Its back is bare and relaxed. Its cell has 140 atoms.", "method": "Plane-wave PAW DFT, with a dipole correction, a 2×2 k-mesh and 0.03 eV of Gaussian smearing, from which the energies are extrapolated to none. r²SCAN+rVV10 (cutoff 570 eV) chose the structures. PBEsol (510 eV) and rev-vdW-DF2 (510 eV) relaxed those again wherever they give a value, with no wider search. All are on r²SCAN+rVV10's lattice. In the DFT code each final energy had a search for lower electronic states with collinear spins, which doesn't try every magnetic order. There is no spin–orbit, zero-point or thermal term, and no vibrations were calculated. The free atom is in each method's lowest state, which needn't be the real atom's.", "search": "The learned potentials PET-MAD-S v1.6.0 and PET-OMat-S v1.0.0 (with D3) and a third one relaxed 370 random, grown and altered starts, and any that split or came within 4.3 Å of its periodic image was dropped. r²SCAN+rVV10 at 450 eV on a 1×1 k-mesh shifted off Γ began to relax 18 of their low structures, and went on with 13, of which 4 had the full settings. A potential also chose some of the relaxations' steps, but every structure here ends on DFT's own forces (at most 0.06 eV/Å, or 0.08 in the other relaxed methods).", "definitions": "A cluster is heaped if an atom sits on top of others, or stands over 1.2 Å above one and clearly further from the slab, so an upright one counts. Any other is called flat, and can be tilted, puckered or even three-dimensional. Either may be a saddle. One under which a bond of the slab has parted counts apart, as reacted. Reactions, alloying and defects weren't searched for. But for their difference, the energies are of the lower of flat and heaped, and a positive binding is a gain.", "known_errors": "This method missed our own marks against measurements. In r²SCAN+rVV10, dimers' binding on metals had a median error of 47% (0.09 eV; always guessing the measured median gives 34%), too strong in 6 of 14, with the right sign in 10 of 11 changes over 0.1 eV. Lone atoms' binding, nearly all on metals, had a median error of 26% (0.53 eV; always guessing the measured median gives 15%), too strong in 21 of 26, with the right sign in 48 of 62 changes over 0.1 eV. Whether the flat cluster of six is the lower gave the observed wetting in 50 of 59 pairs, and wrongly said 'wets' in 9 and 'does not wet' in 0, while guessing that metals alone are wetted gets 50. No nitride, silica or passivated face was among these. A search of twice the effort from another seed, on 25 random pairs of this sort, ended over 0.1 eV lower for 8 of 129 structures and as much higher for 1 (by at most 1.2 eV, or 11% of that one's binding against free atoms). It found 6 forms that the first hadn't, and missed 3. With a denser mesh (and a metal one layer thicker) or a wider sheet, the binding per atom of 12 clusters of four against free atoms moved by at most 0.09 eV (2%). Heaped less flat moved by at most 0.11 eV (10% of its mean size), but for one case whose new search missed the lowest heap, by 2.0 eV.", "doubts": ["Some of these results are doubtful; see the notes after them."], "note": "Its flat form's atoms differ in height by 1.4 Å, so that form isn't a level layer.", "energies_eV": {"heaped less flat, for the whole cluster (positive if flat is lower)": {"r²SCAN+rVV10": 0.8, "PBEsol": 0.65, "rev-vdW-DF2": 0.52}, "binding per atom, against lone adatoms": {"r²SCAN+rVV10": 0.86, "PBEsol": 1.31, "rev-vdW-DF2": 1.17}, "binding of the last atom, against a lone adatom": {"r²SCAN+rVV10": 1.24, "PBEsol": 1.82, "rev-vdW-DF2": 1.55}, "energy per atom over the bulk metal": {"r²SCAN+rVV10": 1.95, "PBEsol": 2.17, "rev-vdW-DF2": 1.94}, "binding per atom, against free atoms": {"r²SCAN+rVV10": 2.9, "PBEsol": 3.29, "rev-vdW-DF2": 2.94}}, "agreement_on_the_sign": {"heaped less flat, for the whole cluster (positive if flat is lower)": "all 3 methods agree", "binding per atom, against lone adatoms": "all 3 methods agree"}, "changes_of_form": ["Of the heaped structures that r²SCAN+rVV10 followed, 7 became flat. So the one that is given may be barely stable, or a saddle."], "structures_in_r²SCAN+rVV10": {"surface_cell_ang": [[12.58, 0.0], [-6.29, 10.89]], "flat": {"shape": "planar", "raised_atoms": 0, "distances_between_neighbours_ang": [2.24, 2.25, 2.3], "each_atom's_nearest_in_the_slab_ang": ["O 1.97, O 2.06", "O 1.94", "Al 2.41"], "heights_over_the_clean_slab's_highest_atom_but_H_ang": [1.36, 1.66, 2.75], "largest_move_of_a_slab_atom_but_H_ang": 0.67, "bader_charge_e": 0.09, "atoms'_Hirshfeld_moments_muB": [1.2, 0.8, 0.4], "moment_of_the_cell_muB": 2.0, "highest_filled_and_lowest_empty_level_on_the_mesh_from_the_vacuum_eV": [-4.22, -3.04], "binding_within_the_cluster_lifted_off_and_frozen_eV": 4.48, "binding_of_that_frozen_cluster_to_the_slab_eV": 4.21, "distance_to_its_periodic_image_ang": 10.7, "atoms_from_its_middle_ang": ["Ni -0.50 -1.08 -0.56", "Ni -0.53 1.14 -0.26", "Ni 1.03 -0.06 0.83"], "nearest_slab_atoms_ang": ["O -1.06 1.20 -2.13", "O 0.62 -0.83 -2.17", "O -1.89 -1.28 -2.06", "Al 1.87 0.22 -1.41", "Al -2.61 1.78 -1.51", "O -0.14 -3.46 -2.10", "Al -0.79 -0.28 -3.33", "O 1.61 1.80 -2.11", "Al 0.13 2.28 -2.98", "Al -1.73 -2.96 -2.59", "Al 1.03 -2.40 -2.95", "O -0.30 3.77 -2.05"]}, "heaped": {"shape": "planar", "raised_atoms": 1, "distances_between_neighbours_ang": [2.19, 2.22, 2.27], "each_atom's_nearest_in_the_slab_ang": ["O 1.95", "O 3.89", "O 1.95"], "heights_over_the_clean_slab's_highest_atom_but_H_ang": [1.72, 3.55, 1.58], "largest_move_of_a_slab_atom_but_H_ang": 0.37, "bader_charge_e": 0.0, "atoms'_Hirshfeld_moments_muB": [0.6, 0.9, 0.8], "moment_of_the_cell_muB": 2.0, "highest_filled_and_lowest_empty_level_on_the_mesh_from_the_vacuum_eV": [-4.17, -3.02], "binding_within_the_cluster_lifted_off_and_frozen_eV": 4.52, "binding_of_that_frozen_cluster_to_the_slab_eV": 3.37, "distance_to_its_periodic_image_ang": 10.4, "atoms_from_its_middle_ang": ["Ni -1.16 0.18 -0.57", "Ni 0.16 0.13 1.27", "Ni 1.00 -0.32 -0.70"], "nearest_slab_atoms_ang": ["O 0.96 0.36 -2.53", "O -1.66 -0.04 -2.44", "Al -1.38 -1.72 -1.91", "Al 2.21 1.44 -1.94", "O 0.17 -2.24 -2.45", "O 2.78 -1.57 -2.40", "Al 1.30 -1.19 -3.39", "O -0.71 2.35 -2.42", "Al -0.48 0.91 -3.66"]}}, "lone_adatom": {"binding_against_the_free_atom_eV": {"r²SCAN+rVV10": 2.03, "PBEsol": 1.98, "rev-vdW-DF2": 1.77}, "in_r²SCAN+rVV10": {"each_atom's_nearest_in_the_slab_ang": ["O 2.01, O 2.07"], "heights_over_the_clean_slab's_highest_atom_but_H_ang": [1.43], "largest_move_of_a_slab_atom_but_H_ang": 0.43, "bader_charge_e": 0.07, "atoms'_Hirshfeld_moments_muB": [1.7], "moment_of_the_cell_muB": 2.0, "highest_filled_and_lowest_empty_level_on_the_mesh_from_the_vacuum_eV": [-4.34, -2.8]}}, "free_atom's_unpaired_electrons": {"r²SCAN+rVV10": 2.0, "PBEsol": 2.0, "rev-vdW-DF2": 2.0, "HSE06+D3(BJ)": 2.0}, "bulk_metal_cohesive_energy_eV": {"r²SCAN+rVV10": 4.85, "PBEsol": 5.46, "rev-vdW-DF2": 4.88}, "clean_slab_in_r²SCAN+rVV10": {"band_edges_from_the_vacuum_on_a_3x3_mesh_through_Gamma_eV": [-6.64, -1.28]}, "other_runs": "Those of the lone adatom, the clean slab and the other references are in this pair's record of two atoms, and each smaller cluster's in its own.", "notes_on_the_results": {"doubts": ["The program questioned the state or energy of the free atom in rev-vdW-DF2 (unconfirmed_state)."]}, "run_times": ["relaxations with a learned potential, and not DFT, 3 runs (143 atoms): 2 to 20 s each on one shared H100.", "search for a cluster's structures on the learned potential PET-MAD-S v1.6.0 (143 atoms): 858 s on 8 vCPUs (AMD EPYC).", "search for a cluster's structures on the learned potential PET-OMat-S v1.0.0 (143 atoms): 732 s on 8 vCPUs (Intel Xeon).", "r²SCAN+rVV10 points of a first look at a cluster, in the DFT code, 6 runs (143 atoms): 130 to 296 s each on 8 vCPUs (AMD EPYC, Intel Xeon).", "r²SCAN+rVV10 points of a first look at a cluster (first steps chosen on PET-MAD-S v1.6.0, corrected to them), in the DFT code, 7 runs (143 atoms): 142 to 315 s each on 8 vCPUs (AMD EPYC, Intel Xeon).", "r²SCAN+rVV10 points of a first look at a cluster (first steps chosen on PET-OMat-S v1.0.0, corrected to them), in the DFT code, 5 runs (143 atoms): 148 to 454 s each on 8 vCPUs (AMD EPYC, Intel Xeon).", "r²SCAN+rVV10 points that relax a cluster (first steps chosen on PET-MAD-S v1.6.0, corrected to them), in the DFT code, 7 runs (143 atoms): 180 to 1,125 s each on 8 vCPUs (AMD EPYC, AMD EPYC 9755, Intel Xeon).", "r²SCAN+rVV10 points that relax a cluster, in the DFT code, 2 runs (143 atoms): 438 to 2,319 s each on 8 vCPUs (AMD EPYC 9755, Intel Xeon).", "r²SCAN+rVV10 points that relax a cluster (first steps chosen on PET-OMat-S v1.0.0, corrected to them), in the DFT code, 4 runs (143 atoms): 191 to 1,355 s each on 8 vCPUs (AMD EPYC, Intel Xeon).", "r²SCAN+rVV10 points that relax a cluster, with the search for lower states (first steps chosen on PET-MAD-S v1.6.0, corrected to them), in the DFT code, 3 runs (143 atoms): 369 to 2,581 s each on 16 vCPUs (AMD EPYC, Intel Xeon).", "r²SCAN+rVV10 points that relax a cluster, with the search for lower states (first steps chosen on PET-OMat-S v1.0.0, corrected to them), in the DFT code (143 atoms): 5,370 s on 16 vCPUs (Intel Xeon).", "r²SCAN+rVV10 points that relax a cluster, with the search for lower states, in the DFT code (143 atoms): 1,318 s on 16 vCPUs (AMD EPYC).", "PBEsol points that relax a cluster, with the search for lower states (first steps chosen on PET-MAD-S v1.6.0, corrected to them), in the DFT code, 2 runs (143 atoms): 1,073 to 1,110 s each on 16 vCPUs (Intel Xeon).", "rev-vdW-DF2 points that relax a cluster, with the search for lower states (first steps chosen on PET-MAD-S v1.6.0, corrected to them), in the DFT code, 2 runs (143 atoms): 263 to 458 s each on 16 vCPUs (AMD EPYC).", "r²SCAN+rVV10 single points of a cluster lifted off its slab, with the search for lower states, in the DFT code, 2 runs (3 atoms): 282 to 521 s each on 8 vCPUs (AMD EPYC 9755)."]}